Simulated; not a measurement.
{"property": "how strain changes a point defect's energies", "host": "quartz-type GeO2", "formula": "GeO2", "defect": "Y on a site of Ge paired with a vacancy of O", "symbol": "Y_Ge–v_O", "method": "Plane-wave PAW DFT, in a supercell of 126 sites with one k-point away from Γ, Gaussian smearing of 0.01 eV and no symmetry, at 0 K and without vibrations, dispersion or spin–orbit coupling. Each charge starts from its own lowest site, structure and spin, which a search of many sites, rebonded shapes and random moves had found in r²SCAN and HSE06, without strain and with an older build. HSE06 relaxed the atoms to 0.005 eV/Å without strain, and to 0.01 at each strain of the series. DD-r²SCAN and r²SCAN each moved the atoms again, without strain. Each method has its own lattice and elastic constants, and its cutoff's middle is 510 eV in HSE06, 570 eV in DD-r²SCAN and 570 eV in r²SCAN. DD-r²SCAN is a dielectric-dependent global hybrid on r²SCAN, whose 33.9% of exact exchange is the inverse of r²SCAN's optical permittivity. Each relaxed cell was searched for lower electronic states. A strained one starts from the unstrained structure and magnetic order, so another form may come lower under strain. Dipoles come from the stress less the perfect supercell's, averaged over the defect's own symmetry. Charged formation energies have Kumagai and Oba's correction, with r²SCAN's static permittivity and its slope in the strain. Their dipoles take the band edge's own slope, in place of the program's estimated offset.", "known_error": "Against measurements, and as a share of their mean size, HSE06 missed the volumes of 12 dopants in Si, Ge, GaAs and diamond by 20% on average, the pressure shifts of 16 levels in Si, Ge, GaAs and InP by 19%, and the traceless dipoles of 6 defects in Si and diamond by 26%, with every clear sign right. Most of those levels' shifts are largely the band's own. No other host was checked, and so no oxide or nitride.", "definitions": "Strain and stress are positive in tension. The conventional cell's a lies along x and its b in the plane of x and y, and tensors are listed as xx, yy, zz, yz, xz and xy. The elastic dipole is minus the formation energy's slope in the strain, with the atoms' chemical potentials fixed. The relaxation volume is that energy's slope in the pressure, where 1 Å³ is 6.24 meV/GPa. It's the crystal's change of volume at a fixed number of sites. An atom's listed neighbours are only its nearest, and may leave out bonds that are over about a tenth longer. So these volumes and the series leave out the new site that a vacancy's atom may take elsewhere, which its formation volume and enthalpy would include. A charged defect's values depend on where its electrons go, and have the Fermi level tied to the valence band's top unless they name the conduction band. Where a strain splits either edge, dipoles and slopes take its mean, while the series takes the highest valence state and the lowest conduction one. Under biaxial strain the crystal is a film on the named plane with a free face, and under uniaxial stress a bar along the named direction with free sides, both by linear elasticity. Slopes are for the printed orientation under each equivalent plane or direction. The series takes at each sign the one that lowers the energy most, as if the defect could turn. The values hold only for the printed form and its copies under the host's symmetry. Any form on an unlike site or along an unlike bond wasn't strained, though it can lie close in energy and have slopes of the other sign.", "notes": ["By the search it can also take the charge -1 and +2, at which it wasn't strained."], "host_crystal": {"space_group": "P3_121", "a_b_c_Å": {"HSE06": [5.066, 5.066, 5.698], "DD-r²SCAN": [4.996, 4.996, 5.633], "r²SCAN": [4.987, 4.987, 5.675]}, "volume_per_atom_Å3": {"HSE06": 14.07, "DD-r²SCAN": 13.53, "r²SCAN": 13.58}, "bulk_modulus_GPa": {"HSE06": 37, "DD-r²SCAN": 39, "r²SCAN": 40}, "elastic_constants_in_HSE06_GPa": {"C11": 62, "C12": 19, "C13": 22, "C14": -3, "C24": 3, "C33": 99, "C44": 37, "C56": -3, "C66": 22}, "band_gap_eV": {"HSE06": 5.51, "DD-r²SCAN": 7.84, "r²SCAN": 4.22}, "gap_under_pressure_meV_per_GPa": {"HSE06": 56.0, "DD-r²SCAN": 51.3, "r²SCAN": 41.7}, "dipole_to_add_per_unit_charge_for_the_conduction_band_in_HSE06_eV": [2.2, 2.2, 1.5, 0.0, 0.0, 0.0]}, "states": [{"charge": 1, "net_spin_μB": 0, "structure_in_HSE06": {"point_group_within_0.1_Å": "1", "in_words": "One Y has 3 O at 2.03 to 2.05 Å, and lies 0.47 Å from a site of Ge, which in the perfect crystal has 4 neighbours at a mean 1.74 Å. One Ge lies between the sites, with 3 O at 1.71 to 1.73 Å and 1 O at 1.89 Å. A site of O, which in the perfect crystal has 2 neighbours at a mean 1.74 Å, is empty, with 1 Y at 1.30 Å from its middle. A site of Ge, which in the perfect crystal has 4 neighbours at a mean 1.74 Å, is empty, with 3 O at 1.76 to 1.89 Å from its middle. The host's other largest moves are O by 0.42 Å.", "nearest_atoms_Å": ["Y -1.61 0.42 1.26", "Ge 1.46 -0.61 -1.53", "O 2.26 -0.64 -0.02", "O 0.68 0.88 -1.96", "O 0.19 -1.76 -1.39", "O 2.81 -0.88 -2.82", "O -2.69 1.96 2.02", "O -2.86 -0.35 -0.17", "O -1.99 -0.88 2.80"]}, "Bader_charges_and_volumes_in_HSE06": "Y +2.27 e and 17.9 Å³; Ge +2.55 e and 7.9 Å³; the perfect host's Ge +2.60 e and 7.5 Å³; the perfect host's O -1.30 e and 17.3 Å³", "elastic_dipole_eV": {"HSE06": [0.7, 1.1, 1.2, 1.7, 2.1, 0.3], "DD-r²SCAN": [-0.6, -0.3, 0.7, 1.6, 2.1, 1.2], "r²SCAN": [-1.1, -0.9, 0.5, 0.9, 2.0, 1.7]}, "relaxation_volume_Å3": {"HSE06": 4.1, "DD-r²SCAN": -1.0, "r²SCAN": -3.0}, "relaxation_volume_with_the_Fermi_level_at_the_conduction_band_Å3": {"HSE06": 13.1, "DD-r²SCAN": 7.3, "r²SCAN": 3.7}, "slopes_of_the_formation_energy": {"meV_per_%_of_biaxial_strain": {"(0 0 1)": {"HSE06": -13, "DD-r²SCAN": 11, "r²SCAN": 22}}, "meV_per_%_of_strain_under_uniaxial_stress": {"[1 0 0]": {"HSE06": -5, "DD-r²SCAN": 4, "r²SCAN": 9}, "[1 1 0]": {"HSE06": -10, "DD-r²SCAN": -11, "r²SCAN": -12}, "[0 1 0]": {"HSE06": 1, "DD-r²SCAN": 19, "r²SCAN": 26}}}}], "agreement_of_the_methods": "Each of the defect's volumes and slopes has 3 methods. Of the 6 that aren't close to zero, they differ on the sign of 3 (the volume of the charge +1, the biaxial slope for the charge +1 on (0 0 1) and the uniaxial slope for the charge +1 on [1 0 0]), and their range is a median 125% of the largest size.", "series_in_HSE06": {"hydrostatic_pressure": {"volume_change_%": [-1.5, 0.0, 1.5], "pressure_GPa": [0.57, 0.0, -0.55], "band_gap_eV": [5.543, 5.513, 5.48], "charge_+1": {"change_in_formation_energy_meV": [11, 0, -21], "the_same_at_the_conduction_band_meV": [41, 0, -54], "mean_distance_from_Y_to_its_3_nearest_O_Å": [2.046, 2.043, 2.041], "mean_distance_from_an_empty_site_of_O_to_its_neighbours_less_any_that_has_left_its_site_Å": [1.268, 1.296, 1.324]}}, "biaxial_strain_on_(0 0 1)": {"strain_%": [-2.0, -1.0, 0.0, 1.0, 2.0], "stress_GPa": [-1.51, -0.73, 0.0, 0.7, 1.36], "volume_change_per_unit_strain": 1.55, "band_gap_eV": [5.557, 5.546, 5.513, 5.474, 5.432], "rise_of_the_valence_top_beyond_its_mean_slope_meV": [26, 3, 0, 0, 0], "charge_+1": {"change_in_formation_energy_meV": [13, 8, 0, -23, -62], "the_same_at_the_conduction_band_meV": [57, 40, 0, -62, -143], "mean_distance_from_Y_to_its_3_nearest_O_Å": [2.052, 2.047, 2.043, 2.041, 2.038], "mean_distance_from_an_empty_site_of_O_to_its_neighbours_less_any_that_has_left_its_site_Å": [1.26, 1.274, 1.296, 1.321, 1.342]}}, "uniaxial_stress_along_[1 0 0]_unless_another_is_named": {"strain_%": [-1.0, 0.0, 1.0], "stress_GPa": [-0.52, 0.0, 0.54], "volume_change_per_unit_strain": 0.58, "band_gap_eV": [5.525, 5.513, 5.498], "charge_+1": {"direction": ["[0 1 0]", null, "[1 1 0]"], "change_in_formation_energy_meV": [-4, 0, -10], "the_same_at_the_conduction_band_meV": [8, 0, -25], "mean_distance_from_Y_to_its_3_nearest_O_Å": [2.045, 2.043, 2.043], "mean_distance_from_an_empty_site_of_O_to_its_neighbours_less_any_that_has_left_its_site_Å": [1.281, 1.296, 1.288]}}}, "run_times": ["HSE06 relaxation and search for lower states of the perfect supercell, in the DFT code (126 atoms): 28 s on one H200.", "HSE06 relaxation and search for lower states, in the DFT code (125 atoms): 26 s on one H100.", "HSE06 relaxations and searches for lower states under strain of the perfect supercell, in the DFT code, 4 runs (126 atoms): 42 to 70 s each on one H200.", "HSE06 relaxations and searches for lower states under strain, in the DFT code (125 atoms): 149 s on one H100.", "DD-r²SCAN relaxation and search for lower states of the perfect supercell, in the DFT code (126 atoms): 34 s on one H200.", "DD-r²SCAN relaxation and search for lower states, in the DFT code (125 atoms): 45 s on one H100.", "r²SCAN relaxation and search for lower states of the perfect supercell, in the DFT code (126 atoms): 163 s on 8 vCPUs (AMD EPYC).", "r²SCAN relaxation and search for lower states, in the DFT code (125 atoms): 186 s on 8 vCPUs (AMD EPYC 9755)."]}